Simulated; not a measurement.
{"formula": "RbAcW2O8", "space_group": "C2/m", "property": "orbital make-up of the electronic states", "method": {"name": "r²SCAN, with Löwdin's projections of the states", "program": "our DFT code", "known_error": "In our tests on 61 crystals, our DFT code and VASP agreed within 0.05 eV on a centre and 1 point on a share nine times in ten, but another choice of orbitals often changes a share by 10 to 60% of itself, and typically moves a centre by 0.1 eV, or by 0.3 for an early metal's d and 0.7 for a metal's p."}, "notes": ["Our DFT code projects the states on free atoms' orbitals, made orthogonal by Löwdin's method, and our own script averages over energy, so counts and shares are approximate.", "A shell's centre is the mean energy of the middle 80% of its filled states, over all its element's atoms, and its marks are the means around their 10% and 90% points. Its count includes its share of the bonds, so a formally empty shell has one too.", "What a shell has below the lowest energy that is counted, as in the 2s bands of N, O and F, is left out, so its count can be short.", "Energies are from the valence-band top, and states are counted down to −12 eV, or −17 for Rb 4p. A shell may have gaps between its marks, so its centre is a mean and needn't be a level. Weight in a distant band can pull a mark far out, and the centre too.", "The shares of the highest filled and the lowest empty state are means over any states that are degenerate with them. Those within 0.3 eV can differ, since a flatter band nearby can outweigh that state.", "The rest of the states lies in shells that aren't named, such as most elements' outer s, or in no orbital, as between the atoms. Most metals' empty p shells aren't projected on, so their neighbours' counts and shares take in part of that weight.", "The d shell of Ac is wide enough to take in part of the neighbours' states, so its weight in the filled states can be too high.", "The f shell of Ac is empty in the free atom, so its count is mixed in from other states, and its weight in the filled states depends much on the projection.", "These states are calculated without spin–orbit coupling, which would split Rb 4p and W 5d.", "The remaining notes are on the crystal's structure and ground state.", "In a wide-gap oxide of Ti, V, Nb, Ta, Mo or W, the gap in r²SCAN is typically 0 to 15% below the measured edge of absorption, by our tests."], "structure": {"cell": {"a": 10.593, "b": 11.164, "c": 7.784, "beta": 126.54}, "sites": [["Rb", "4i", 0.188, 0, 0.5328], ["Ac", "4g", 0, 0.1995, 0], ["W", "4h", 0, 0.3392, 0.5], ["W", "4i", 0.302, 0, 0.0681], ["O", "4i", 0.0862, 0, 0.9108], ["O", "4i", 0.4873, 0, 0.6555], ["O", "8j", 0.045, 0.2423, 0.3627], ["O", "8j", 0.1705, 0.3774, 0.0527], ["O", "8j", 0.2122, 0.3766, 0.7293]], "relaxed_in": "r²SCAN", "starting_structure": "a guess, made by putting other elements into another crystal's structure, and relaxing or resizing it with learned potentials"}, "values": {"filled_shells": {"Rb 4p": {"electrons_per_atom": 6.0, "centre_eV": -8.46, "lower_mark_eV": -8.7, "upper_mark_eV": -8.1}, "Ac 6d": {"electrons_per_atom": 1.0, "centre_eV": -2.84, "lower_mark_eV": -4.7, "upper_mark_eV": -0.8}, "Ac 5f": {"electrons_per_atom": 0.4, "centre_eV": -2.17, "lower_mark_eV": -4.6, "upper_mark_eV": -0.5}, "W 5d": {"electrons_per_atom": 3.1, "centre_eV": -3.77, "lower_mark_eV": -4.9, "upper_mark_eV": -2.4}, "O 2p": {"electrons_per_atom": 4.8, "centre_eV": -2.04, "lower_mark_eV": -4.4, "upper_mark_eV": -0.4}}, "shares_within_0.3_eV_of_the_valence_band_top_percent": {"O 2p": 96, "Ac 5f": 1, "Ac 6d": 1, "W 5d": 1, "the rest": 2}, "shares_within_0.3_eV_of_the_conduction_band_bottom_percent": {"W 5d": 62, "O 2p": 28, "Ac 6d": 5, "Ac 5f": 1, "the rest": 4}, "shares_of_the_highest_filled_state_percent": {"O 2p": 96, "W 5d": 1, "Ac 5f": 1, "the rest": 3}, "shares_of_the_lowest_empty_state_percent": {"W 5d": 56, "O 2p": 29, "Ac 6d": 9, "the rest": 6}}, "ground_state": {"method": "r²SCAN", "program": "our DFT code", "energy_above_hull_meV_per_atom": 0, "magnetic_order": "none"}, "notes_on_the_results": {"notes": ["The highest energy at which Rb 4p holds most of the states is −8.28 eV, and the next band begins 3.15 eV above that."]}, "run_times": {"this_property": ["Our DFT code, r²SCAN single point with density of states (24 atoms, 4×4×4 k-mesh, 576-point k-mesh for the density of states): 1.7 min on 16 vCPUs (Intel Xeon)."]}}